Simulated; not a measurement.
{"formula": "Gd11Y5O24", "space_group": "C2", "property": "band gap", "method": {"name": "HSE06, without phonons or spin–orbit coupling", "program": "dft"}, "notes": ["The least direct gap is taken within one spin.", "HSE06's band edges were sought on its k-mesh, at points where the ground state's bands lie at or near their edges, and where its own levels pointed to a narrower gap. So a place that symmetry doesn't fix is usually taken from those bands, and is only rough.", "HSE06 with spin–orbit coupling isn't set up here for magnets.", "Coordinates of k are in the reciprocal axes of the conventional cell.", "The remaining notes are on the crystal's structure and ground state.", "r²SCAN can choose the wrong magnetic order, or give one to a crystal that really has none."], "values": {"band_gap_eV": 5.29, "gap_type": "between opposite spins", "valence_top_at": "near k = (0, 0.42, 0)", "conduction_bottom_at": "Γ", "least_direct_gap_eV": 5.32, "least_direct_gap_at": "Γ", "band_gap_with_spin_orbit_eV": null}, "structure": {"cell": {"a": 15.182, "b": 10.738, "c": 10.741, "beta": 134.95}, "sites": [["Gd", "2a", 0, -0.0003, 0], ["Gd", "2a", 0, 0.5, 0], ["Gd", "2b", 0, 0.4355, 0.5], ["Gd", "4c", 0.2173, 0.9673, 0.4679], ["Gd", "4c", 0.2181, 0.4677, 0.9682], ["Gd", "4c", 0.2495, 0.217, 0.7171], ["Gd", "4c", 0.2498, 0.7182, 0.7816], ["Y", "2b", 0, 0.9346, 0.5], ["Y", "4c", 0.0005, 0.217, 0.7499], ["Y", "4c", -0.0002, 0.7181, 0.2502], ["O", "4c", 0.0962, 0.0871, 0.4871], ["O", "4c", 0.0976, 0.3463, 0.9868], ["O", "4c", 0.0978, 0.5892, 0.7084], ["O", "4c", 0.0978, 0.8463, 0.2086], ["O", "4c", 0.1279, 0.8588, 0.7786], ["O", "4c", 0.1288, 0.0783, 0.9769], ["O", "4c", 0.1287, 0.3563, 0.4761], ["O", "4c", 0.1288, 0.5782, 0.2814], ["O", "4c", 0.1375, 0.816, 0.5175], ["O", "4c", 0.1394, 0.6204, 0.0179], ["O", "4c", 0.1396, 0.1202, 0.2616], ["O", "4c", 0.1396, 0.3155, 0.7608]], "relaxed_in": "r²SCAN", "starting_structure": "a guess, made by putting other elements into another crystal's structure, and relaxing or resizing it with learned potentials"}, "ground_state": {"method": "r²SCAN", "program": "dft", "energy_above_hull_meV_per_atom": 0, "band_gap_eV": 4.11, "magnetic_order": "ferrimagnetic"}, "notes_on_the_results": {"notes": ["The valence top is in the majority spin, and the conduction bottom in the other.", "At their nearest, the two edges' k-points lie 0.25 Å⁻¹ apart."], "on_the_method": {"known_error": "In our tests on crystals other than halides to which it gave 4 to 6 eV, HSE06 missed 14 measured band gaps by 0.4 eV on average, nearly always too narrow, and 28 edges of absorption by as much, either way."}}, "run_times": {"this_property": ["HSE06 single point with band energies (40 atoms, 2×2×2 k-mesh, bands at 1 k-point, spin-polarised): 72 s on 32 vCPUs (AMD EPYC)."]}}